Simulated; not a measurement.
{"material": "P4/ncc Sr₃SiO₅(110) on R-3 CaSnO₃(0001)", "family": "junctions of semiconductors and insulators", "design": {"substrate": "CaSnO3 R-3", "film": "Sr3SiO5", "fit": 1}, "method": "One abrupt interface between two stoichiometric slabs in vacuum, at 0 K, with the film strained to the substrate. Indices are on the axes of each space group's standard setting. Each crystal was relaxed beforehand in r²SCAN+rVV10 in VASP. The learned potential PET-MAD ranked its faces and endings, and with D3 chose the arrangement, and but for magnetic metals and some other magnets set the film's thinning and inner displacements and each slab's far face, which DFT holds as they are. r²SCAN+rVV10 in our DFT code (PAW, 480 eV, dipole correction) relaxed up to 6 Å on each side of the interface, and the same atoms of each slab alone, for up to three pairs of endings. The values are those of the pair with the highest work of separation less the cost of its two cuts, which is the potential's less what the bare slabs gain in DFT. Band edges are those of the unstrained bulk crystals in HSE06, plus any spin–orbit shift from r²SCAN in VASP, lined up by the atoms' potentials in each slab's middle, and followed to the interface along any field there.", "check_against_measurements": {"summary": "The valence offsets were compared with published measurements on 103 pairs, whatever face was measured, and the conduction offsets on 40, many of them derived from measured gaps. They were 0.91 and 0.93 eV off (root mean square). Half of the valence offsets were within 0.38 eV, but 19 missed by over 1 eV, and the worst by 3.9 eV. Sorted afterwards, those with a face that is said to be made neutral by a partly filled plane, or with a warning of a field, did no better than predicting no change, and those with a gap of over 6 eV were about 1.2 eV off. The work and the dipole are unchecked. About a fifth of the library was added after this comparison: most of its magnets, ordered alloys and semimetals, every crystal of over 24 atoms, and those with Pr, Nd or a noble gas.", "properties": {"valence offset": {"bar": "missed, with a mean error in a change of 0.92 eV, against a bar of 0.35 and 1.76 for predicting no change", "least_change_taken_as_resolved": "0.95 eV"}, "conduction offset": {"bar": "missed, with a mean error in a change of 0.70 eV, against a bar of 0.35 and 1.42 for predicting no change", "least_change_taken_as_resolved": "0.95 eV"}}}, "known_limit": "Our DFT code often warns that a k-mesh, which is shifted off Γ, lacks the crystal's symmetry. For 107 bulk crystals with that warning, the HSE06 gaps were within 0.1 eV of VASP's. Its effect on the slabs is untested.", "warnings": ["Only those faces of Sr₃SiO₅ that have small cells were tried, so it may have one of lower energy.", "Nothing tests how far the two crystals would react in time, or whether this interface could be grown. Other faces, endings or oxygen contents can give very different values."], "caution": "Some of these results are doubtful; see the notes after them.", "substrate": {"formula": "CaSnO3", "space_group": "R-3", "lattice_lengths_A": [5.504, 5.504, 15.254], "face": "(0001)", "cells_in_the_ending": 1, "outer_planes_before_relaxing": "Ca, O₃ at 0.9 Å, Sn at 1.9 Å, Sn at 2.3 Å", "on_the_relaxed_bare_face": "each element's outermost atom lies at a depth of 0.0 Å for Ca, 0.6 Å for O and 1.6 Å for Sn", "hse06_gap_eV": 4.8, "r2scan_rvv10_gap_without_spin_orbit_coupling_eV": 3.74, "spin_orbit_coupling_included": true, "bare_ionisation_energy_eV": 5.34, "bare_electron_affinity_eV": 0.54}, "film": {"formula": "Sr3SiO5", "space_group": "P4/ncc", "lattice_lengths_A": [6.902, 6.902, 10.787], "face": "(110)", "cells_in_the_ending": 1, "outer_planes_before_relaxing": "Sr₂O₂, Sr₂ at 0.6 Å, O₄ at 1.2 Å, Sr₄Si₄O₄ at 2.4 Å (the cut goes through a plane of Sr₄O₄, and leaves it partly filled, with Sr₂O₂)", "on_the_relaxed_bare_face": "each element's outermost atom lies at a depth of 0.0 Å for O, 0.2 Å for Sr and 2.3 Å for Si", "note": "The lattice lengths are the unstrained crystal's, and the bare levels the strained film's.", "hse06_gap_eV": 5.61, "r2scan_rvv10_gap_without_spin_orbit_coupling_eV": 4.64, "spin_orbit_coupling_included": true, "bare_ionisation_energy_eV": 4.79, "bare_electron_affinity_eV": -0.82}, "fit": "1 cell of Sr₃SiO₅(110) on 4 of CaSnO₃(0001), with [1-10] along [10-10], in 104.9 Å² and 304 atoms; the film is strained by +2.0% and −2.4% in the plane and −0.2% along its normal", "values": {"valence_offset_eV": 1.44, "conduction_offset_eV": 2.25, "work_of_separation_J_per_m2": 1.44, "shortest_distance_across_A": 2.14, "interface_dipole_eV": 0.89, "alignment": "staggered (type II), with the lower conduction edge in CaSnO₃ and the higher valence edge in Sr₃SiO₅"}, "standard_errors": {"work_of_separation_J_per_m2": 0.01, "valence_offset_eV": 0.12, "conduction_offset_eV": 0.12, "interface_dipole_eV": 0.29, "shortest_distance_across_A": 0.01}, "definitions": {"valence_offset_eV": "The film's valence edge less the substrate's.", "conduction_offset_eV": "The film's conduction edge less the substrate's.", "work_of_separation_J_per_m2": "The energy to part the interface into two relaxed slabs, with the film still strained.", "shortest_distance_across_A": "The shortest distance between an atom of the substrate and one of the film.", "interface_dipole_eV": "How far joining raises the film's levels against the substrate's, from where a common vacuum level puts them.", "standard_errors": "Rough allowances for tied endings, a field in a slab, charge in r²SCAN's bands or a semimetal's gap on the k-mesh. They aren't statistical, and leave out the method's own error."}, "search": ["the learned potential PET-MAD, with D3's dispersion, relaxed 64 placings of 2 pairs of endings, and has a work of separation of 1.49 J/m² for this one", "CaSnO₃ ends, before relaxing and in one cell of its face, in Ca, O₃ at 0.9 Å, Sn at 1.9 Å, Sn at 2.3 Å", "Sr₃SiO₅ ends, before relaxing and in one cell of its face, in Sr₂O₂, Sr₂ at 0.6 Å, O₄ at 1.2 Å, Sr₄Si₄O₄ at 2.4 Å (the cut goes through a plane of Sr₄O₄, and leaves it partly filled, with Sr₂O₂)"], "other_endings": ["in the same DFT with Sr₃SiO₅ ending in Sr, Sr₂O₂ at 0.6 Å, Sr at 1.3 Å, O₄ at 1.8 Å (the cut goes through a plane of Sr₂, and leaves it partly filled, with Sr), which ranks 0.01 J/m² behind: valence offset +1.69 eV, conduction offset +2.50 eV, dipole +0.30 eV and work of separation 1.45 J/m², with a bare ionisation energy of 3.95 eV for Sr₃SiO₅ and O–Ca nearest across (its joined cell's furthest atom, of O, moved 0.97 Å; less sure, for states deep in a bare slab's gap)", "another pair of endings ties with the first, in this ranking or in the potential's alone, so its values could have come first"], "bonding": "shortest distance across 2.14 Å (O–Ca, the film's atom first); contacts within 1.17 times their covalent radii and 0.7 Å of both atoms' shortest: O–Ca 6.7 per nm² at 2.14–2.76 Å, Sr–O 8.6 per nm² at 2.44–2.92 Å, Sr–Sn 1.0 per nm² at 3.33 Å", "structure": {"cell_A": [[0.0, 9.532, 0.0], [-11.007, 0.0, 0.0], [0.0, 0.0, 53.76]], "symbols": "Ca O O O Sn Sn O O O Ca Ca O O O Sn Sn O O O Ca Ca O O O Sn Sn O O O Ca Ca O O O Sn Sn O O O Ca Ca O O O Sn Sn O O O Ca Ca O O O Sn Sn O O O Ca Ca O O O Sn Sn O O O Ca Ca O O O Sn Sn O O O Ca Ca O O O Sn Sn O O O Ca Ca O O O Sn Sn O O O Ca Ca O O O Sn Sn O O O Ca Ca O O O Sn Sn O O O Ca Ca O O O Sn Sn O O O Ca Ca O O O Sn Sn O O O Ca Ca O O O Sn Sn O O O Ca Ca O O O Sn Sn O O O Ca Sr Sr O O Sr Sr O O O O O O O O Sr Sr Sr Sr Si Si Si Si O O O O O O O O Sr Sr Sr Sr Sr Sr O O O O Sr Sr O O O O O O O O Sr Sr Sr Sr Si Si Si Si O O O O O O O O Sr Sr Sr Sr Sr Sr O O O O Sr Sr O O O O O O O O Sr Sr Sr Sr Si Si Si Si O O O O O O O O Sr Sr Sr Sr Sr Sr O O O O Sr Sr O O O O O O O O Sr Sr Sr Sr Si Si Si Si O O O O O O O O Sr Sr Sr Sr O O", "substrate_atoms": 160, "positions_from_the_learned_potential_A": [[-5.5, 9.53, 7.19], [-4.43, 1.77, 7.86], [-2.07, 0.04, 7.86], [-1.75, 2.96, 7.86], [-5.5, 3.18, 8.88], [-2.75, 1.59, 9.09], [-3.85, 3.0, 10.17], [-6.18, 4.7, 10.17], [-6.48, 1.83, 10.16], [-5.5, 9.53, 11.11], [-5.5, 3.18, 11.99], [-1.63, 0.17, 12.93], [-2.09, 3.27, 12.93], [-4.54, 1.32, 12.93], [-2.75, 1.59, 13.9], [-5.5, 0.0, 14.28], [-1.12, 1.42, 15.26], [-3.42, 3.08, 15.26], [-3.71, 0.26, 15.26], [-5.5, 3.18, 16.19], [-2.75, 1.59, 17.08], [-7.13, 3.35, 18.01], [-4.84, 1.68, 18.01], [-4.54, 4.5, 18.01], [-2.75, 4.77, 18.99], [-5.5, 3.18, 19.37], [-6.63, 4.6, 20.34], [-6.17, 1.5, 20.34], [-3.71, 3.44, 20.34], [-2.75, 1.6, 21.24], [-5.47, 9.53, 22.14], [-4.41, 1.8, 23.05], [-2.16, 0.09, 23.1], [-1.78, 2.91, 23.07], [-5.46, 3.2, 24.09], [-2.79, 1.62, 24.38], [-3.86, 3.01, 25.44], [-6.01, 4.72, 25.41], [-6.51, 1.9, 25.39], [-2.7, 4.95, 26.48], [-8.25, 4.77, 7.19], [-7.18, 6.53, 7.86], [-4.82, 4.81, 7.86], [-4.5, 7.72, 7.86], [-8.25, 7.94, 8.88], [-5.5, 6.35, 9.09], [-6.6, 7.77, 10.17], [-8.93, 9.46, 10.17], [-9.23, 6.6, 10.16], [-8.25, 4.76, 11.11], [-8.26, 7.94, 11.99], [-4.38, 4.94, 12.93], [-4.84, 8.04, 12.93], [-7.29, 6.09, 12.93], [-5.5, 6.36, 13.9], [-8.26, 4.77, 14.28], [-3.88, 6.18, 15.26], [-6.17, 7.85, 15.26], [-6.47, 5.03, 15.26], [-8.26, 7.94, 16.19], [-5.5, 6.36, 17.08], [-9.88, 8.11, 18.01], [-7.59, 6.45, 18.01], [-7.29, 9.27, 18.01], [-5.5, 9.53, 18.99], [-8.26, 7.94, 19.37], [-9.38, 9.36, 20.34], [-8.92, 6.26, 20.34], [-6.47, 8.21, 20.34], [-5.49, 6.35, 21.28], [-8.27, 4.79, 22.05], [-7.17, 6.43, 23.22], [-4.82, 4.87, 23.05], [-4.54, 7.74, 23.14], [-8.25, 7.88, 24.21], [-5.42, 6.38, 24.43], [-6.64, 7.59, 25.57], [-8.81, 9.4, 25.51], [-9.27, 6.54, 25.5], [-5.7, 9.51, 26.17], [-11.01, 9.53, 7.19], [-9.94, 1.77, 7.86], [-7.57, 0.04, 7.86], [-7.26, 2.96, 7.86], [-11.01, 3.18, 8.88], [-8.25, 1.59, 9.09], [-9.35, 3.0, 10.17], [-0.67, 4.7, 10.17], [-0.98, 1.83, 10.16], [-11.01, 9.53, 11.11], [-0.0, 3.18, 11.99], [-7.13, 0.17, 12.93], [-7.59, 3.27, 12.93], [-10.05, 1.32, 12.93], [-8.26, 1.59, 13.9], [-11.01, 0.0, 14.28], [-6.63, 1.42, 15.26], [-8.92, 3.08, 15.26], [-9.22, 0.26, 15.26], [-0.0, 3.18, 16.19], [-8.26, 1.59, 17.08], [-1.63, 3.35, 18.01], [-10.34, 1.68, 18.01], [-10.05, 4.5, 18.01], [-8.26, 4.77, 18.99], [-11.01, 3.18, 19.37], [-1.12, 4.6, 20.34], [-0.67, 1.5, 20.34], [-9.22, 3.44, 20.34], [-8.28, 1.57, 21.27], [-0.05, 9.48, 22.2], [-9.89, 1.69, 23.06], [-7.52, 0.03, 23.16], [-7.38, 3.05, 23.23], [-0.05, 3.1, 24.12], [-8.27, 1.51, 24.41], [-9.51, 2.76, 25.44], [-0.7, 4.67, 25.38], [-1.02, 1.67, 25.4], [-8.21, 4.53, 25.25], [-2.75, 4.77, 7.19], [-1.68, 6.53, 7.86], [-10.32, 4.81, 7.86], [-10.01, 7.72, 7.86], [-2.75, 7.94, 8.88], [-11.01, 6.35, 9.09], [-1.1, 7.77, 10.17], [-3.42, 9.46, 10.17], [-3.73, 6.6, 10.16], [-2.75, 4.76, 11.11], [-2.75, 7.94, 11.99], [-9.88, 4.94, 12.93], [-10.34, 8.04, 12.93], [-1.79, 6.09, 12.93], [-0.0, 6.36, 13.9], [-2.75, 4.77, 14.28], [-9.38, 6.18, 15.26], [-0.67, 7.85, 15.26], [-0.96, 5.03, 15.26], [-2.75, 7.94, 16.19], [-0.0, 6.36, 17.08], [-4.38, 8.11, 18.01], [-2.09, 6.45, 18.01], [-1.79, 9.27, 18.01], [-0.0, 9.53, 18.99], [-2.75, 7.94, 19.37], [-3.88, 9.36, 20.34], [-3.42, 6.26, 20.34], [-0.96, 8.21, 20.34], [-0.0, 6.36, 21.29], [-2.73, 4.8, 22.18], [-1.62, 6.58, 23.12], [-10.22, 4.8, 23.22], [-9.99, 7.65, 23.13], [-2.72, 8.01, 24.26], [-0.03, 6.37, 24.46], [-1.0, 7.9, 25.43], [-3.51, 0.05, 25.51], [-3.7, 6.68, 25.43], [-10.8, 0.07, 26.47], [-10.63, 8.25, 46.37], [-5.17, 8.27, 46.37], [-2.87, 7.76, 46.57], [-8.33, 8.76, 46.57], [-2.35, 5.73, 46.01], [-7.84, 1.28, 46.01], [-4.48, 1.07, 45.61], [-6.14, 6.17, 45.53], [-9.96, 5.93, 45.6], [-0.63, 0.82, 45.54], [-4.0, 4.78, 44.44], [-6.42, 9.46, 44.27], [-0.92, 7.06, 44.3], [-9.5, 2.21, 44.44], [-2.55, 2.8, 44.16], [-8.06, 4.19, 44.16], [-2.51, 8.93, 44.37], [-8.0, 7.6, 44.35], [-10.83, 5.83, 44.25], [-10.69, 1.09, 44.25], [-5.33, 1.16, 44.24], [-5.19, 5.9, 44.25], [-6.31, 2.46, 44.07], [-4.34, 7.27, 43.91], [-9.85, 9.25, 43.91], [-0.81, 4.53, 44.07], [-6.23, 5.55, 43.02], [-4.24, 1.06, 43.02], [-0.72, 1.44, 43.02], [-9.76, 5.94, 43.01], [-8.04, 1.07, 42.46], [-2.54, 5.92, 42.46], [-10.81, 3.51, 41.81], [-10.76, 8.21, 41.82], [-5.25, 8.31, 41.81], [-5.3, 3.49, 41.82], [-2.78, 3.49, 41.83], [-7.73, 8.21, 41.81], [-2.23, 8.32, 41.81], [-8.29, 3.5, 41.83], [-2.51, 1.11, 41.19], [-8.01, 5.88, 41.18], [-4.26, 6.09, 40.66], [-6.26, 1.34, 40.66], [-9.77, 0.88, 40.66], [-0.76, 5.67, 40.66], [-4.25, 9.38, 39.62], [-6.27, 4.62, 39.63], [-0.78, 2.38, 39.62], [-9.75, 7.14, 39.63], [-2.5, 7.64, 39.39], [-8.02, 8.89, 39.39], [-2.52, 4.12, 39.39], [-8.01, 2.87, 39.39], [-10.77, 1.11, 39.39], [-10.76, 5.88, 39.38], [-5.27, 5.88, 39.38], [-5.26, 1.11, 39.39], [-6.28, 7.14, 39.15], [-4.25, 2.37, 39.14], [-9.75, 4.61, 39.15], [-0.77, 9.38, 39.15], [-6.27, 0.9, 38.11], [-4.26, 5.65, 38.11], [-0.76, 6.11, 38.11], [-9.76, 1.32, 38.11], [-8.01, 5.88, 37.59], [-2.51, 1.11, 37.59], [-10.8, 8.28, 36.95], [-10.73, 3.48, 36.95], [-5.23, 3.48, 36.95], [-5.3, 8.28, 36.95], [-2.81, 8.26, 36.95], [-7.71, 3.5, 36.95], [-2.21, 3.5, 36.95], [-8.31, 8.26, 36.95], [-2.51, 5.88, 36.32], [-8.01, 1.11, 36.31], [-4.26, 1.33, 35.79], [-6.26, 6.11, 35.79], [-9.77, 5.65, 35.79], [-0.76, 0.9, 35.79], [-4.25, 4.61, 34.75], [-6.27, 9.38, 34.76], [-0.78, 7.14, 34.75], [-9.75, 2.37, 34.76], [-2.5, 2.87, 34.52], [-8.02, 4.12, 34.52], [-2.52, 8.89, 34.52], [-8.01, 7.64, 34.52], [-10.77, 5.88, 34.52], [-10.76, 1.11, 34.51], [-5.27, 1.11, 34.51], [-5.26, 5.88, 34.52], [-6.28, 2.38, 34.28], [-4.25, 7.14, 34.27], [-9.75, 9.38, 34.28], [-0.77, 4.62, 34.28], [-6.27, 5.66, 33.24], [-4.26, 0.88, 33.24], [-0.76, 1.34, 33.24], [-9.76, 6.09, 33.24], [-8.05, 1.11, 32.72], [-2.53, 5.92, 32.73], [-10.79, 3.58, 32.09], [-10.76, 8.21, 32.12], [-5.19, 8.23, 32.05], [-5.3, 3.44, 32.07], [-2.81, 3.54, 32.17], [-7.73, 8.26, 32.08], [-2.25, 8.3, 32.07], [-8.29, 3.43, 32.1], [-2.51, 1.14, 31.43], [-8.0, 5.85, 31.39], [-4.22, 6.15, 30.85], [-6.37, 1.21, 30.79], [-9.85, 0.64, 30.81], [-0.77, 6.05, 30.97], [-4.21, 9.31, 29.92], [-6.2, 4.52, 30.0], [-0.71, 2.36, 30.14], [-9.64, 7.18, 29.69], [-2.46, 7.6, 29.61], [-7.95, 8.97, 29.8], [-2.51, 4.18, 29.8], [-8.14, 2.97, 29.61], [-10.88, 1.08, 29.59], [-10.75, 5.97, 29.68], [-5.28, 5.84, 29.63], [-5.2, 1.04, 29.65], [-6.38, 7.05, 29.47], [-4.2, 2.33, 29.61], [-9.86, 4.62, 29.85], [-1.0, 9.53, 29.07], [-5.97, 0.92, 28.21], [-4.33, 5.5, 28.34], [-0.74, 5.93, 28.4], [-9.91, 1.39, 28.31], [-7.99, 6.51, 27.65], [-2.73, 1.26, 27.69], [-10.72, 3.67, 27.5], [-5.65, 3.46, 27.48], [-8.0, 4.25, 27.49], [-2.05, 3.33, 27.73]], "relaxed_positions_A": [[-5.5, 9.53, 7.19], [-4.43, 1.77, 7.86], [-2.07, 0.04, 7.86], [-1.75, 2.96, 7.86], [-5.5, 3.18, 8.88], [-2.75, 1.59, 9.09], [-3.85, 3.0, 10.17], [-6.18, 4.7, 10.17], [-6.48, 1.83, 10.16], [-5.5, 9.53, 11.11], [-5.5, 3.18, 11.99], [-1.63, 0.17, 12.93], [-2.09, 3.27, 12.93], [-4.54, 1.32, 12.93], [-2.75, 1.59, 13.9], [-5.5, 0.0, 14.28], [-1.12, 1.42, 15.26], [-3.42, 3.08, 15.26], [-3.71, 0.26, 15.26], [-5.5, 3.18, 16.19], [-2.75, 1.59, 17.08], [-7.13, 3.35, 18.01], [-4.84, 1.68, 18.01], [-4.54, 4.5, 18.01], [-2.75, 4.77, 18.99], [-5.5, 3.18, 19.37], [-6.63, 4.6, 20.34], [-6.17, 1.5, 20.34], [-3.71, 3.44, 20.34], [-2.75, 1.6, 21.25], [-5.47, 9.53, 22.15], [-4.41, 1.79, 23.05], [-2.17, 0.09, 23.1], [-1.78, 2.9, 23.07], [-5.46, 3.19, 24.09], [-2.79, 1.61, 24.4], [-3.86, 3.01, 25.44], [-6.02, 4.72, 25.4], [-6.51, 1.9, 25.39], [-2.64, 5.03, 26.55], [-8.25, 4.77, 7.19], [-7.18, 6.53, 7.86], [-4.82, 4.81, 7.86], [-4.5, 7.72, 7.86], [-8.25, 7.94, 8.88], [-5.5, 6.35, 9.09], [-6.6, 7.77, 10.17], [-8.93, 9.46, 10.17], [-9.23, 6.6, 10.16], [-8.25, 4.76, 11.11], [-8.26, 7.94, 11.99], [-4.38, 4.94, 12.93], [-4.84, 8.04, 12.93], [-7.29, 6.09, 12.93], [-5.5, 6.36, 13.9], [-8.26, 4.77, 14.28], [-3.88, 6.18, 15.26], [-6.17, 7.85, 15.26], [-6.47, 5.03, 15.26], [-8.26, 7.94, 16.19], [-5.5, 6.36, 17.08], [-9.88, 8.11, 18.01], [-7.59, 6.45, 18.01], [-7.29, 9.27, 18.01], [-5.5, 9.53, 18.99], [-8.26, 7.94, 19.37], [-9.38, 9.36, 20.34], [-8.92, 6.26, 20.34], [-6.47, 8.21, 20.34], [-5.49, 6.36, 21.28], [-8.26, 4.79, 22.06], [-7.17, 6.43, 23.21], [-4.83, 4.86, 23.04], [-4.53, 7.73, 23.13], [-8.25, 7.88, 24.21], [-5.42, 6.37, 24.42], [-6.64, 7.59, 25.56], [-8.81, 9.39, 25.5], [-9.27, 6.54, 25.49], [-5.72, 9.51, 26.19], [-11.01, 9.53, 7.19], [-9.94, 1.77, 7.86], [-7.57, 0.04, 7.86], [-7.26, 2.96, 7.86], [-11.01, 3.18, 8.88], [-8.25, 1.59, 9.09], [-9.35, 3.0, 10.17], [-0.67, 4.7, 10.17], [-0.98, 1.83, 10.16], [-11.01, 9.53, 11.11], [0.0, 3.18, 11.99], [-7.13, 0.17, 12.93], [-7.59, 3.27, 12.93], [-10.05, 1.32, 12.93], [-8.26, 1.59, 13.9], [-11.01, 0.0, 14.28], [-6.63, 1.42, 15.26], [-8.92, 3.08, 15.26], [-9.22, 0.26, 15.26], [0.0, 3.18, 16.19], [-8.26, 1.59, 17.08], [-1.63, 3.35, 18.01], [-10.34, 1.68, 18.01], [-10.05, 4.5, 18.01], [-8.26, 4.77, 18.99], [-11.01, 3.18, 19.37], [-1.12, 4.6, 20.34], [-0.67, 1.5, 20.34], [-9.22, 3.44, 20.34], [-8.28, 1.57, 21.29], [-0.05, 9.47, 22.21], [-9.89, 1.69, 23.06], [-7.52, 0.03, 23.16], [-7.38, 3.04, 23.22], [-0.05, 3.09, 24.12], [-8.28, 1.5, 24.42], [-9.51, 2.76, 25.44], [-0.69, 4.67, 25.38], [-1.01, 1.66, 25.41], [-8.21, 4.53, 25.27], [-2.75, 4.77, 7.19], [-1.68, 6.53, 7.86], [-10.32, 4.81, 7.86], [-10.01, 7.72, 7.86], [-2.75, 7.94, 8.88], [-11.01, 6.35, 9.09], [-1.1, 7.77, 10.17], [-3.42, 9.46, 10.17], [-3.73, 6.6, 10.16], [-2.75, 4.76, 11.11], [-2.75, 7.94, 11.99], [-9.88, 4.94, 12.93], [-10.34, 8.04, 12.93], [-1.79, 6.09, 12.93], [0.0, 6.36, 13.9], [-2.75, 4.77, 14.28], [-9.38, 6.18, 15.26], [-0.67, 7.85, 15.26], [-0.96, 5.03, 15.26], [-2.75, 7.94, 16.19], [0.0, 6.36, 17.08], [-4.38, 8.11, 18.01], [-2.09, 6.45, 18.01], [-1.79, 9.27, 18.01], [0.0, 9.53, 18.99], [-2.75, 7.94, 19.37], [-3.88, 9.36, 20.34], [-3.42, 6.26, 20.34], [-0.96, 8.21, 20.34], [-0.0, 6.36, 21.3], [-2.73, 4.8, 22.19], [-1.61, 6.58, 23.11], [-10.23, 4.79, 23.2], [-9.98, 7.65, 23.12], [-2.72, 8.0, 24.24], [-0.03, 6.36, 24.45], [-1.0, 7.88, 25.41], [-3.52, 0.03, 25.5], [-3.69, 6.65, 25.39], [-10.8, 0.03, 26.51], [-10.63, 8.27, 46.37], [-5.17, 8.28, 46.37], [-2.87, 7.78, 46.57], [-8.33, 8.78, 46.57], [-2.35, 5.74, 46.01], [-7.84, 1.29, 46.01], [-4.48, 1.08, 45.62], [-6.14, 6.18, 45.54], [-9.96, 5.94, 45.61], [-0.63, 0.83, 45.54], [-4.0, 4.79, 44.44], [-6.42, 9.47, 44.28], [-0.92, 7.08, 44.3], [-9.5, 2.22, 44.45], [-2.55, 2.81, 44.16], [-8.06, 4.21, 44.16], [-2.51, 8.94, 44.37], [-8.0, 7.61, 44.35], [-10.83, 5.84, 44.25], [-10.69, 1.1, 44.25], [-5.33, 1.17, 44.24], [-5.19, 5.91, 44.25], [-6.31, 2.48, 44.07], [-4.34, 7.28, 43.91], [-9.85, 9.26, 43.92], [-0.8, 4.54, 44.08], [-6.23, 5.57, 43.02], [-4.24, 1.07, 43.02], [-0.72, 1.46, 43.02], [-9.76, 5.95, 43.01], [-8.04, 1.09, 42.46], [-2.54, 5.94, 42.46], [-10.81, 3.53, 41.81], [-10.76, 8.22, 41.82], [-5.25, 8.32, 41.81], [-5.3, 3.51, 41.82], [-2.78, 3.5, 41.83], [-7.73, 8.22, 41.81], [-2.23, 8.33, 41.81], [-8.29, 3.51, 41.83], [-2.51, 1.13, 41.19], [-8.01, 5.89, 41.18], [-4.26, 6.1, 40.66], [-6.26, 1.35, 40.66], [-9.77, 0.9, 40.66], [-0.76, 5.68, 40.66], [-4.25, 9.39, 39.62], [-6.27, 4.63, 39.63], [-0.77, 2.39, 39.62], [-9.75, 7.15, 39.63], [-2.5, 7.65, 39.39], [-8.02, 8.9, 39.39], [-2.52, 4.13, 39.39], [-8.0, 2.88, 39.39], [-10.77, 1.13, 39.39], [-10.76, 5.89, 39.38], [-5.27, 5.89, 39.38], [-5.26, 1.12, 39.39], [-6.28, 7.16, 39.15], [-4.25, 2.39, 39.14], [-9.75, 4.62, 39.15], [-0.77, 9.4, 39.15], [-6.26, 0.91, 38.11], [-4.26, 5.66, 38.11], [-0.76, 6.12, 38.11], [-9.76, 1.34, 38.11], [-8.01, 5.89, 37.59], [-2.51, 1.13, 37.59], [-10.8, 8.29, 36.95], [-10.73, 3.49, 36.95], [-5.23, 3.49, 36.95], [-5.29, 8.29, 36.96], [-2.81, 8.27, 36.95], [-7.71, 3.51, 36.95], [-2.21, 3.51, 36.95], [-8.31, 8.27, 36.95], [-2.51, 5.89, 36.32], [-8.01, 1.13, 36.31], [-4.26, 1.34, 35.79], [-6.26, 6.12, 35.8], [-9.77, 5.66, 35.79], [-0.76, 0.91, 35.79], [-4.25, 4.63, 34.75], [-6.27, 9.4, 34.76], [-0.77, 7.16, 34.75], [-9.75, 2.38, 34.76], [-2.5, 2.88, 34.52], [-8.02, 4.14, 34.52], [-2.52, 8.9, 34.52], [-8.0, 7.65, 34.52], [-10.77, 5.89, 34.52], [-10.76, 1.12, 34.51], [-5.27, 1.13, 34.52], [-5.26, 5.89, 34.52], [-6.28, 2.39, 34.28], [-4.25, 7.15, 34.27], [-9.75, 9.39, 34.28], [-0.77, 4.63, 34.28], [-6.26, 5.68, 33.25], [-4.26, 0.9, 33.24], [-0.76, 1.36, 33.24], [-9.76, 6.1, 33.24], [-8.05, 1.12, 32.73], [-2.53, 5.93, 32.75], [-10.79, 3.59, 32.09], [-10.76, 8.22, 32.15], [-5.2, 8.24, 32.07], [-5.3, 3.46, 32.08], [-2.79, 3.56, 32.17], [-7.74, 8.27, 32.08], [-2.24, 8.32, 32.07], [-8.29, 3.44, 32.08], [-2.51, 1.16, 31.45], [-8.0, 5.86, 31.39], [-4.23, 6.16, 30.86], [-6.38, 1.21, 30.79], [-9.88, 0.62, 30.81], [-0.77, 6.05, 30.97], [-4.21, 9.33, 29.93], [-6.2, 4.54, 29.98], [-0.71, 2.35, 30.11], [-9.66, 7.2, 29.65], [-2.45, 7.63, 29.66], [-7.96, 8.98, 29.81], [-2.5, 4.19, 29.81], [-8.13, 2.98, 29.62], [-10.87, 1.07, 29.58], [-10.77, 5.98, 29.66], [-5.28, 5.86, 29.62], [-5.19, 1.06, 29.67], [-6.38, 7.07, 29.47], [-4.2, 2.36, 29.65], [-9.87, 4.63, 29.82], [-0.98, 9.53, 29.01], [-5.94, 0.97, 28.21], [-4.32, 5.54, 28.34], [-0.78, 5.92, 28.39], [-9.86, 1.38, 28.32], [-8.02, 6.53, 27.66], [-2.77, 1.26, 27.71], [-10.72, 3.64, 27.52], [-5.64, 3.49, 27.47], [-8.01, 4.27, 27.48], [-2.07, 3.33, 27.72]], "largest_force_eV_per_A": 0.022}, "notes_on_the_results": {"warnings": ["Sr₃SiO₅'s bare levels, and so the dipole, are those of its partly filled plane, and may be far from a real surface's. So may the line-up, where the crystals hardly bond."]}, "run_times": ["structure search with the learned potential PET-MAD and D3 (304 atoms): 1,101 s on 16 vCPUs (AMD EPYC).", "r²SCAN+rVV10 potentials and edges of a bulk crystal in our DFT code, 2 runs (10 to 36 atoms): 6 to 10 s each on 16 vCPUs (AMD EPYC).", "HSE06 band edges of a bulk crystal in our DFT code (10 atoms): 25 s on 16 vCPUs (Intel Xeon).", "HSE06 band edges of a bulk crystal in our DFT code (36 atoms): 8 s on 60 vCPUs (AMD EPYC).", "r²SCAN+rVV10 relaxation of a slab in our DFT code, 5 runs (144 to 304 atoms): 96 to 1,722 s each on 16 vCPUs (AMD EPYC, Intel Xeon).", "r²SCAN+rVV10 single point of a slab in our DFT code, 5 runs (144 to 304 atoms): 78 to 593 s each on 16 vCPUs (Intel Xeon)."]}